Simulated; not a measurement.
{"formula": "Zr3Mn2Au", "space_group": "P4/mmm", "property": "orbital make-up of the electronic states", "method": {"name": "r²SCAN, with Löwdin's projections of the states", "program": "our DFT code", "known_error": "In our tests on 61 crystals, our DFT code and VASP agreed within 0.05 eV on a centre and 1 point on a share nine times in ten, but another choice of orbitals often changes a share by 10 to 60% of itself, and typically moves a centre by 0.1 eV, or by 0.3 for an early metal's d and 0.7 for a metal's p."}, "notes": ["Our DFT code projects the states on free atoms' orbitals, made orthogonal by Löwdin's method, and our own script averages over energy, so counts and shares are approximate.", "A shell's centre is the mean energy of the middle 80% of its filled states, over all its element's atoms, and its marks are the means around their 10% and 90% points. Its count includes its share of the bonds, so a formally empty shell has one too.", "Energies are from the Fermi level, and states are counted down to −12 eV, or −17 for Zr 4d. A shell may have gaps between its marks, so its centre is a mean and needn't be a level. Weight in a distant band can pull a mark far out, and the centre too.", "Densities of states are of both spins, and are converged to about 5%, except beside narrow peaks and in dips. Those at the Fermi level are averaged over about 0.1 eV, so beside a steep edge they take in its tail.", "The rest of the states lies in shells that aren't named, such as most elements' outer s, or in no orbital, as between the atoms. Most metals' empty p shells aren't projected on, so their neighbours' counts and shares take in part of that weight.", "These states are calculated without spin–orbit coupling, which would split Au 5d.", "The remaining notes are on the crystal's structure and ground state.", "r²SCAN can give a metal moments that are too large, or that the real one lacks, and can choose the wrong order.", "r²SCAN's large moments on Mn made several metals' volumes over 5% too large in our tests."], "caution": "The crystal's structure or ground state is in some doubt; see the notes after the results.", "structure": {"cell": {"a": 3.145, "c": 11.689}, "sites": [["Zr", "1a", 0, 0, 0], ["Zr", "2g", 0, 0, 0.328], ["Mn", "2h", 0.5, 0.5, 0.1654], ["Au", "1d", 0.5, 0.5, 0.5]], "relaxed_in": "r²SCAN", "starting_structure": "a guess, made by putting other elements into a known structure and scaling its cell"}, "values": {"filled_shells": {"Zr 4d": {"electrons_per_atom": 3.2, "centre_eV": -1.84, "lower_mark_eV": -4.5, "upper_mark_eV": -0.3}, "Mn 3d": {"electrons_per_atom": 5.5, "centre_eV": -2.86, "lower_mark_eV": -3.7, "upper_mark_eV": -1.1}, "Au 5d": {"electrons_per_atom": 9.6, "centre_eV": -5.23, "lower_mark_eV": -6.0, "upper_mark_eV": -3.7}}, "states_at_the_fermi_level_per_eV_per_atom": 0.7, "mean_states_per_eV_per_atom_in_ranges_from_the_fermi_level": {"−1.5 to 0 eV": 0.85, "−0.3 to 0 eV": 0.8, "0 to 0.3 eV": 0.7, "0 to 1.5 eV": 1.02}, "shares_at_the_fermi_level_percent": {"Zr 4d": 57, "Mn 3d": 21, "Au 5d": 2, "the rest": 20}, "states_at_the_fermi_level_per_eV_per_atom_of_its_element": {"Zr 4d": 0.8, "Mn 3d": 0.45, "Au 5d": 0.078}}, "ground_state": {"method": "r²SCAN", "program": "our DFT code", "energy_above_hull_meV_per_atom": 96, "magnetic_order": "ferrimagnetic"}, "notes_on_the_results": {"notes": ["Within 1.5 eV of the Fermi level the density of states, per eV and atom and averaged over about 0.1 eV, is highest (1.27) at +0.60 eV. Within 1.5 eV of the Fermi level it is lowest (0.69) at +0.10 eV.", "The remaining notes are on the crystal's structure and ground state.", "The crystal's relaxation moved far from the starting structure."]}, "run_times": {"this_property": ["Our DFT code, r²SCAN single point with density of states (6 atoms, 363 k-points, 2,646-point k-mesh for the density of states, spin-polarised): 24 s on 16 vCPUs (AMD EPYC)."]}}